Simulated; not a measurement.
{"formula": "Ac2Br5", "space_group": "P2_1/m", "property": "magnetic ground state among collinear orders", "method": {"name": "r²SCAN+rVV10", "program": "dft", "known_error": "On insulators without a U in our tests, it told rightly whether a magnet has a net moment or is an antiferromagnet in 124 of 135, missed measured ordered moments by 0.4 μB on average, and gave an order to 9 of 22 that really have none."}, "notes": ["The moments are spins alone, and a site's is that within a sphere whose radius is about 0.4 of its atom's shortest bond.", "A label such as Ac1 counts that element's sites, in the structure's order.", "The values leave out spin–orbit coupling."], "caution": "Some of these results are doubtful; see the notes after them.", "values": {"magnetic_order": "antiferromagnetic", "kind_of_order_is_decided_in_this_method": true, "net_moment_μB_per_formula_unit": 0.0, "site_moments_μB": {"Ac1": [0.13, -0.13], "Ac2": [0.09, -0.09], "Br1": [0.02, -0.02], "Br2": [0.01, -0.01], "Br3": [0.01, -0.01], "Br5": [0.02, -0.02]}, "list_of_orders": [{"order": "spins opposed in all of the Ac1–Ac1 pairs at 5.12 Å, none of the Ac2–Ac2 pairs at 5.16 Å and all of the Ac1–Ac2 pairs at 5.98 Å", "energy_meV_per_magnetic_atom": -2.0}, {"order": "the ground state's order (spins opposed in none of the Ac1–Ac1 pairs at 5.12 Å, all of the Ac2–Ac2 pairs at 5.16 Å and all of the Ac1–Ac2 pairs at 5.98 Å)", "energy_meV_per_magnetic_atom": -1.9}, {"order": "spins opposed in none of the Ac1–Ac1 pairs at 5.12 Å, none of the Ac2–Ac2 pairs at 5.16 Å and all of the Ac1–Ac2 pairs at 5.98 Å", "energy_meV_per_magnetic_atom": -1.2}, {"order": "parallel spins", "energy_meV_per_magnetic_atom": 0}]}, "structure": {"cell": {"a": 7.958, "b": 4.457, "c": 13.668, "beta": 92.27}, "sites": [["Ac", "2e", 0.0702, 0.25, 0.3382], ["Ac", "2e", 0.5708, 0.25, 0.8365], ["Br", "2e", 0.1528, 0.25, 0.1148], ["Br", "2e", 0.183, 0.25, 0.7325], ["Br", "2e", 0.4597, 0.25, 0.3264], ["Br", "2e", 0.6502, 0.25, 0.0693], ["Br", "2e", 0.8094, 0.25, 0.5102]], "relaxed_in": "r²SCAN+rVV10", "starting_structure": "a guess, made by putting other elements into another crystal's structure, and relaxing or resizing it with learned potentials"}, "ground_state": {"method": "r²SCAN+rVV10", "program": "dft", "energy_above_hull_meV_per_atom": 38}, "notes_on_the_results": {"notes": ["By their coarse meshes of k-points, the list's energies can be several meV off.", "Spins are parallel out to 5.12 Å, and opposed in all of the Ac2–Ac2 pairs at 5.16 Å and in all of the Ac1–Ac2 pairs at 5.98 Å. Each spin is spread over several atoms or lies between them. The spin density's absolute value adds up to 1.00 μB per formula unit, and the moments within atomic spheres, without their signs, to 0.29. The state that counts as parallel spins has a net moment of 1.00 μB per formula unit.", "This is the lowest state found from 26 collinear starts. The list's distances and energies, per Ac, are from rougher runs with fewer k-points, on the structure relaxed from parallel spins. With the full k-points, and relaxed only where that promised a gain, this state lies 1.0 meV per Ac below parallel spins. Relaxing this order promised next to no gain, so its structure is the one to which the parallel start relaxed. Most of the moment lies outside the spheres of the atoms that count as magnetic, so these energies aren't couplings between those atoms' spins. The list leaves out the starts that lost their opposed spins, or that were compared only on other k-points, and some higher states. With the full k-points, the start that is lowest in the list ends 0.1 meV per Ac above this order, before either is relaxed. On the structure relaxed from parallel spins, this order lies 1.0 meV per Ac below them with the full k-points, and 1.0 below them with a finer mesh.", "Where a spin is spread over several atoms, as here, the gap in r²SCAN+rVV10 was typically about half of HSE06's in our tests."]}}